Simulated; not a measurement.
{"formula": "Bi3CuS5", "space_group": "C2/m", "property": "infrared spectrum", "method": {"name": "r²SCAN, from the harmonic vibrations at Γ and the Born charges", "program": "dft", "known_error": "In our tests of r²SCAN on 200 measured infrared and Raman lines of 41 crystals, half of the frequencies were within 1.6% and nine in ten within 7%, soft ones worst, but no intensity was compared with a measurement."}, "notes": ["By symmetry, the optical modes are 16Ag + 8Bg, seen in Raman spectra alone; and 9Au + 18Bu, seen in infrared spectra alone.", "Only a few kinds of bond are examined in naming a mode's motion, so it may also stretch others.", "The lines are at their harmonic, transverse frequencies, and a negative one is imaginary. Stability away from Γ wasn't calculated. Intensities are areas, averaged over directions and for a mole of the formula as it's written. A relative one has the largest as 100, and is null where symmetry forbids the line. Brackets give the direction of the field that is absorbed. Only the main shares of the kinetic energy are given.", "The remaining notes are on the crystal's structure and ground state.", "The ground state's two gaps alone don't show whether spin–orbit coupling has inverted the bands.", "r²SCAN puts Cu's and Ag's filled d levels too high, so such a compound's gap is typically 0.6 to 1.1 eV too narrow, and can close.", "With spin–orbit coupling a gap in r²SCAN is usually too narrow, unless the bands are inverted, so it needn't be nearer the real one than the gap without."], "caution": "Some of these results are doubtful; see the notes after them.", "structure": {"cell": {"a": 13.255, "b": 4.031, "c": 16.4, "beta": 94.68}, "sites": [["Bi", "4i", 0.0362, 0, 0.2781], ["Bi", "4i", 0.2264, 0, 0.6051], ["Bi", "4i", 0.2857, 0, 0.1041], ["Cu", "2a", 0, 0, 0], ["Cu", "2d", 0, 0.5, 0.5], ["S", "4i", 0.0623, 0, 0.8754], ["S", "4i", 0.1475, 0, 0.4395], ["S", "4i", 0.3327, 0, 0.7567], ["S", "4i", 0.3505, 0, 0.9608], ["S", "4i", 0.4281, 0, 0.3719]], "relaxed_in": "r²SCAN", "starting_structure": "a guess, made by putting other elements into another crystal's structure, and relaxing or resizing it with learned potentials"}, "values": {"infrared_active_lines": 27, "strongest_line_cm-1": null}, "ground_state": {"method": "r²SCAN", "program": "dft", "energy_above_hull_meV_per_atom": 40, "magnetic_order": "none"}, "notes_on_the_results": {"notes": ["In r²SCAN the least direct gap is only 0.29 eV, under our limit of 0.3 eV, below which the response to a field may not be converged. So the spectrum's numbers are only as calculated, and the instability is unsure too. None but the number of lines counts as a value.", "The Born charges, as means over directions and each element's atoms, are 5.32 for Bi, 1.03 for Cu and −3.40 for S. A line's dipole needn't follow from the mean Born charges, since their principal values run from 2.91 to 7.01 for Bi, from 0.41 to 1.88 for Cu and from −5.60 to −0.61 for S.", "An imaginary frequency means that in r²SCAN the crystal would distort along that vibration. Moving the atoms along the vibration at 73i cm⁻¹ would lower the space group to C2.", "Spin–orbit coupling more than halves the gap in r²SCAN, so these values, which leave it out, may be far off."]}, "run_times": {"this_property": ["r²SCAN DFPT Γ-point phonons, permittivity and Born charges with their ground state (18 atoms, 90 k-points, 625-point k-mesh for the density and further k-points of its own for the field's response): 4.9 min on 32 vCPUs (Intel Xeon)."]}}